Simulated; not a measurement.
{"formula": "Gd7YO12", "space_group": "I2_12_12_1", "property": "band gap", "method": {"name": "HSE06, without phonons or spin–orbit coupling", "program": "dft"}, "notes": ["The least direct gap is taken within one spin.", "HSE06 with spin–orbit coupling isn't set up here for magnets.", "Coordinates of k are in the reciprocal axes of the conventional cell.", "The remaining notes are on the crystal's structure and ground state.", "r²SCAN can choose the wrong magnetic order, or give one to a crystal that really has none."], "caution": "The crystal's structure or ground state is in some doubt; see the notes after the results.", "structure": {"cell": {"a": 10.778, "b": 10.773, "c": 10.782}, "sites": [["Gd", "4a", 0.2183, 0, 0.25], ["Gd", "4a", 0.7194, 0, 0.25], ["Gd", "4b", 0.25, 0.7814, 0], ["Gd", "4c", 0, 0.25, 0.2177], ["Gd", "4c", 0, 0.25, 0.7192], ["Gd", "8d", 0.0003, 0.0013, 0.9992], ["Y", "4b", 0.25, 0.2821, 0], ["O", "8d", 0.0988, 0.1401, 0.3707], ["O", "8d", 0.1013, 0.3574, 0.8716], ["O", "8d", 0.1293, 0.0992, 0.6412], ["O", "8d", 0.1298, 0.4003, 0.1392], ["O", "8d", 0.1407, 0.3711, 0.5994], ["O", "8d", 0.1423, 0.131, 0.098]], "relaxed_in": "r²SCAN", "starting_structure": "a guess, made by putting other elements into another crystal's structure, and relaxing or resizing it with learned potentials"}, "values": {"band_gap_eV": 5.21, "gap_type": "indirect", "valence_top_at": "zone-boundary point k = (0, 0, 1)", "conduction_bottom_at": "Γ", "least_direct_gap_eV": 5.24, "least_direct_gap_at": "Γ", "band_gap_with_spin_orbit_eV": null}, "ground_state": {"method": "r²SCAN", "program": "dft", "energy_above_hull_meV_per_atom": 1, "band_gap_eV": 3.96, "magnetic_order": "ferrimagnetic", "kind_of_order_is_decided_in_this_method": false}, "notes_on_the_results": {"notes": ["Both edges belong to the majority spin.", "The remaining notes are on the crystal's structure and ground state.", "The magnetic order is undecided, since the lowest states are too close to rank with confidence."], "on_the_method": {"known_error": "In our tests on crystals other than halides to which it gave 4 to 6 eV, HSE06 missed 14 measured band gaps by 0.4 eV on average, nearly always too narrow, and 28 edges of absorption by as much, either way."}}, "run_times": {"this_property": ["HSE06 single point with band energies (40 atoms, 2×2×2 k-mesh, bands at 1 k-point, spin-polarised): 80 s on 32 vCPUs (AMD EPYC)."]}}